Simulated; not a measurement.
{"formula": "Pa2CH2", "space_group": "P-3m1", "property": "plasma frequency and Fermi velocity", "method": {"name": "r²SCAN", "program": "The DFT code and BoltzTraP2 26.3.1", "known_error": "In our tests on 28 metals, its plasma frequencies missed the measured ones by 13% in the median and were mostly too high, most of all in the magnets Fe and FeSn, at 1.7 and 2.6 times the measured."}, "notes": ["BoltzTraP2 interpolated the bands from 919 irreducible k-points. The sums over the Fermi surface are at 300 K, without spin–orbit coupling. The plasma frequency is Drude's, unscreened. All electrons are taken to have one mean free path λ, which isn't calculated. Correlations that make electrons heavier are left out.", "In reality an actinide's 5f bands are much changed by spin–orbit coupling and by correlation, which are left out, so these figures are only a rough guide wherever those bands reach the Fermi level.", "The remaining notes are on the crystal's structure and ground state.", "Few compounds of Pa have been made, so a missing competing phase is likelier than usual.", "DFT can miss strong correlation in the 5f bands of protactinium, so the real states at the Fermi level may be quite different."], "values": {"plasma_frequency_eV": 2.66, "rms_fermi_velocity_1e5_m_per_s": 2.76, "resistivity_times_mean_free_path_1e-16_ohm_m2": 20.9, "lowest_plasma_frequency_eV": 2.58, "highest_plasma_frequency_eV": 2.71, "resistivity_times_mean_free_path_along_best_axis_1e-16_ohm_m2": 20.7, "resistivity_times_mean_free_path_along_worst_axis_1e-16_ohm_m2": 21.2}, "structure": {"cell": {"a": 3.575, "c": 6.189}, "sites": [["Pa", "2d", "1/3", "2/3", 0.2279], ["C", "1a", 0, 0, 0], ["H", "2d", "1/3", "2/3", 0.6064]], "relaxed_in": "r²SCAN", "starting_structure": "a guess, made by putting other elements into another crystal's structure, and relaxing or resizing it with learned potentials"}, "ground_state": {"method": "r²SCAN", "program": "dft", "energy_above_hull_meV_per_atom": 0, "magnetic_order": "none"}, "notes_on_the_results": {"notes": ["The plasma frequency is 2.71 eV in the ab plane and 2.58 along c, with a root mean square of 2.66. On their own k-mesh, these sums have 0.49 states per eV and atom at the Fermi level.", "The resistivity times λ is 20.7 × 10⁻¹⁶ Ω m² in the ab plane and 21.2 along c, with a harmonic mean of 20.9."]}, "run_times": {"this_property": ["r²SCAN single point with band energies, 4 runs (5 atoms, 847 k-points): from 10 s (bands at 147 k-points) to 12 s (bands at 320 k-points) on 4 vCPUs (Intel Xeon), summing to 45 s.", "r²SCAN single point with band energies (5 atoms, 847 k-points, bands at 919 k-points): 25 s on 16 vCPUs (Intel Xeon).", "BoltzTraP2, band interpolation and Boltzmann transport, 3 runs (5 atoms, 4 bands): from 6 s (147 irreducible k-points) to 11 s (919 irreducible k-points) on 4 vCPUs (Intel Xeon), summing to 23 s.", "Together these used 11 vCPU-minutes."]}}